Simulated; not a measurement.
{"material": "Fm-3m PaN(100) on R-3c AlF₃(01-12)", "family": "metals on semiconductors and insulators", "design": {"substrate": "AlF3", "film": "PaN", "fit": 1}, "method": "One abrupt interface between two stoichiometric slabs in vacuum, at 0 K, with the film strained to the substrate. Indices are on the axes of each space group's standard setting. Each crystal was relaxed beforehand in r²SCAN+rVV10 in VASP. The learned potential PET-MAD ranked its faces and endings, and with D3 chose the arrangement, and but for magnetic metals and some other magnets set the film's thinning and inner displacements and each slab's far face, which DFT holds as they are. r²SCAN+rVV10 in our DFT code (PAW, 480 eV, dipole correction) relaxed up to 6 Å on each side of the interface, and the same atoms of each slab alone, for up to three pairs of endings. The values are those of the pair with the highest work of separation less the cost of its two cuts, which is the potential's less what the bare slabs gain in DFT. Band edges are those of the unstrained bulk crystals in HSE06, plus any spin–orbit shift from r²SCAN in VASP, lined up by the atoms' potentials in each slab's middle, and followed to the interface along any field there.", "check_against_measurements": {"summary": "The barriers were compared with published measurements on 249 pairs, whatever face was measured and with a pair's two barriers related by its measured gap, and were 0.45 eV off for electrons and 0.53 for holes (root mean square), with the largest misses on wide gaps. Their differences between two substrates under one metal beat predicting none, though for electrons only narrowly without the gaps of over 5 eV, but those between two metals on one substrate didn't: they were 0.44 eV off against 0.38, though 70% of those measured at 0.2 eV or more had the right sign. The works were compared with those of 62 pairs, mostly from liquid drops on ceramics or glass and then raised by 28% (the median by which the solid metals' calculated surface energies exceed their liquids' measured surface tensions), and were 0.76 J/m² too high on average, most of all on nitrides, SiC and diamond, and their differences were worse than predicting none (1.04 against 0.54 J/m²). The dipole is unchecked. Where two metals' barriers were calculated to differ by 0.65 eV or more, the measured difference was typically a third of that, so a ranking of metals is the calculation's, and may not hold in real contacts. The 25 electron barriers that were calculated at 0.6 eV or less, with 1.5 eV or more for holes, were 0.5 eV too low on average. About a fifth of the library was added after this comparison: most of its magnets, ordered alloys and semimetals, every crystal of over 24 atoms, and those with Pr, Nd or a noble gas. Eleven electron barriers with those metals, seven of them Cr's, were then 0.77 eV off, or 0.43 without Cr on BN, which was 2.2 eV too low. Three more were stopped unfinished.", "properties": {"electron barrier": {"bar": "missed, with an error in a change of substrate of 0.63 eV, against a bar of 0.40 and 1.31 for predicting no change", "least_change_taken_as_resolved": "0.65 eV"}, "hole barrier": {"bar": "missed, with an error in a change of substrate of 0.80 eV, against a bar of 0.40 and 1.71 for predicting no change", "least_change_taken_as_resolved": "0.8 eV"}}, "failed": {"a barrier's change between two metals on one substrate": "an error of 0.44 eV, against a bar of 0.40 and 0.38 for predicting no change", "work of separation": "an error in a change of 1.04 J/m², against a bar of 0.45 and 0.54 for predicting no change"}}, "known_limit": "Against measurements of liquid metals on crystals with a gap, this method's works of separation did worse than predicting no change. They are those of ideal, clean faces, and can be many times the measured ones, above all on diamond, SiC and nitrides. Our DFT code often warns that a k-mesh, which is shifted off Γ, lacks the crystal's symmetry. For 107 bulk crystals with that warning, the HSE06 gaps were within 0.1 eV of VASP's. Its effect on the slabs is untested.", "warnings": ["Nothing tests how far the two crystals would react in time, or whether this interface could be grown. Other faces, endings or oxygen contents can give very different values."], "caution": "Some of these results are doubtful; see the notes after them.", "substrate": {"formula": "AlF3", "space_group": "R-3c", "lattice_lengths_A": [4.795, 4.795, 12.48], "face": "(01-12)", "cells_in_the_ending": 1, "outer_planes_before_relaxing": "F, F₂ at 1.4 Å, Al₂ at 1.7 Å, F₂ at 2.1 Å (the cut goes through a plane of F₂, and leaves it partly filled, with F)", "on_the_relaxed_bare_face": "each element's outermost atom lies at a depth of 0.0 Å for F and 1.6 Å for Al", "hse06_gap_eV": 10.75, "r2scan_rvv10_gap_without_spin_orbit_coupling_eV": 9.22, "spin_orbit_coupling_included": false, "bare_ionisation_energy_eV": 13.54, "bare_electron_affinity_eV": 2.8}, "film": {"formula": "PaN", "space_group": "Fm-3m", "lattice_lengths_A": [4.935, 4.935, 4.935], "face": "(100)", "cells_in_the_ending": 1, "outer_planes_before_relaxing": "PaN, PaN at 2.5 Å", "on_the_relaxed_bare_face": "each element's outermost atom lies at a depth of 0.0 Å for N and 0.1 Å for Pa", "note": "The lattice lengths are the unstrained crystal's, and the bare levels the strained film's.", "bare_work_function_eV": 2.76}, "fit": "2 cells of PaN(100) on 1 of AlF₃(01-12), with [010] along [2-1-10], in 24.0 Å² and 68 atoms; the film is strained by +1.2% and −2.8% in the plane and +0.9% along its normal", "values": {"electron_barrier_eV": 1.87, "hole_barrier_eV": 8.87, "work_of_separation_J_per_m2": 0.86, "shortest_distance_across_A": 2.38, "interface_dipole_eV": -1.91}, "standard_errors": {}, "definitions": {"electron_barrier_eV": "The substrate's conduction edge less the Fermi level.", "hole_barrier_eV": "The Fermi level less the substrate's valence edge.", "work_of_separation_J_per_m2": "The energy to part the interface into two relaxed slabs, with the film still strained.", "shortest_distance_across_A": "The shortest distance between an atom of the substrate and one of the film.", "interface_dipole_eV": "How far joining raises the film's levels against the substrate's, from where a common vacuum level puts them."}, "search": ["the learned potential PET-MAD, with D3's dispersion, relaxed 32 placings, and has a work of separation of 1.26 J/m² for this one", "AlF₃ ends, before relaxing and in one cell of its face, in F, F₂ at 1.4 Å, Al₂ at 1.7 Å, F₂ at 2.1 Å (the cut goes through a plane of F₂, and leaves it partly filled, with F)", "PaN ends, before relaxing and in one cell of its face, in PaN, PaN at 2.5 Å"], "other_endings": [], "bonding": "shortest distance across 2.38 Å (Pa–F, the film's atom first); contacts within 1.17 times their covalent radii and 0.7 Å of both atoms' shortest: Pa–F 4.2 per nm² at 2.38 Å", "structure": {"cell_A": [[4.795, 0.0, 0.0], [0.0, 4.997, 0.0], [0.0, 0.0, 48.0]], "symbols": "F F F Al Al F F F F F F Al Al F F F F F F Al Al F F F F F F Al Al F F F F F F Al Al F F F F F F Al Al F F F Pa N Pa N Pa N Pa N Pa N Pa N Pa N Pa N Pa N Pa N", "substrate_atoms": 48, "positions_from_the_learned_potential_A": [[4.31, 1.12, 7.41], [1.52, 2.05, 8.79], [1.11, 4.5, 8.73], [0.03, 0.99, 8.99], [2.39, 3.46, 9.34], [3.43, 4.88, 9.45], [3.85, 2.48, 9.5], [1.85, 3.39, 10.98], [0.47, 0.88, 10.84], [3.83, 4.3, 12.28], [3.35, 1.81, 12.28], [2.4, 3.29, 12.68], [0.01, 0.79, 12.6], [0.96, 2.27, 13.0], [1.44, 4.77, 13.0], [4.31, 0.69, 14.38], [2.88, 3.19, 14.38], [1.44, 1.61, 15.76], [0.96, 4.11, 15.76], [4.8, 0.59, 16.11], [2.4, 3.09, 16.11], [3.35, 4.57, 16.45], [3.84, 2.07, 16.45], [1.91, 2.99, 17.83], [0.48, 0.49, 17.83], [3.84, 3.91, 19.21], [3.35, 1.41, 19.21], [2.4, 2.89, 19.56], [4.8, 0.4, 19.56], [0.96, 1.88, 19.91], [1.44, 4.38, 19.91], [4.31, 0.3, 21.29], [2.88, 2.8, 21.29], [1.47, 1.2, 22.69], [0.97, 3.68, 22.7], [0.01, 0.19, 22.96], [2.42, 2.68, 23.01], [3.38, 4.16, 23.43], [3.86, 1.66, 23.43], [1.92, 2.59, 24.84], [0.58, 0.08, 24.71], [3.8, 3.55, 26.29], [3.35, 0.97, 26.24], [2.35, 2.47, 26.58], [0.03, 4.99, 26.32], [0.9, 1.41, 26.94], [1.33, 3.96, 26.98], [2.83, 2.36, 28.27], [0.5, 4.8, 40.53], [0.48, 2.3, 40.59], [0.51, 2.29, 38.12], [0.5, 4.8, 38.22], [0.51, 4.8, 35.65], [0.51, 2.3, 35.65], [0.51, 2.3, 33.19], [0.5, 4.81, 33.07], [0.51, 4.8, 30.76], [0.48, 2.3, 30.76], [2.9, 2.3, 40.53], [2.88, 4.8, 40.59], [2.9, 4.79, 38.12], [2.9, 2.3, 38.22], [2.9, 2.3, 35.65], [2.9, 4.8, 35.65], [2.9, 4.79, 33.19], [2.9, 2.3, 33.1], [2.9, 2.3, 30.67], [2.9, 4.83, 30.75]], "relaxed_positions_A": [[4.31, 1.12, 7.41], [1.52, 2.05, 8.79], [1.11, 4.5, 8.73], [0.03, 0.99, 8.99], [2.39, 3.46, 9.34], [3.43, 4.88, 9.45], [3.85, 2.48, 9.5], [1.85, 3.39, 10.98], [0.47, 0.88, 10.84], [3.83, 4.3, 12.28], [3.35, 1.81, 12.28], [2.4, 3.29, 12.68], [0.01, 0.79, 12.6], [0.96, 2.27, 13.0], [1.44, 4.77, 13.0], [4.31, 0.69, 14.38], [2.88, 3.19, 14.38], [1.44, 1.61, 15.76], [0.96, 4.11, 15.76], [4.8, 0.59, 16.11], [2.4, 3.09, 16.11], [3.35, 4.57, 16.45], [3.84, 2.07, 16.45], [1.91, 2.99, 17.83], [0.48, 0.49, 17.83], [3.84, 3.91, 19.21], [3.35, 1.41, 19.21], [2.4, 2.89, 19.56], [4.8, 0.4, 19.56], [0.96, 1.88, 19.91], [1.44, 4.38, 19.91], [4.31, 0.3, 21.29], [2.88, 2.8, 21.29], [1.45, 1.21, 22.68], [0.96, 3.71, 22.67], [0.0, 0.2, 23.01], [2.4, 2.69, 23.04], [3.36, 4.18, 23.38], [3.85, 1.68, 23.38], [1.93, 2.6, 24.78], [0.51, 0.09, 24.73], [3.83, 3.53, 26.17], [3.33, 0.99, 26.16], [2.39, 2.49, 26.55], [0.01, 5.0, 26.43], [0.92, 1.47, 26.86], [1.4, 3.98, 26.89], [2.88, 2.38, 28.21], [0.49, 4.81, 40.42], [0.48, 2.32, 40.48], [0.5, 2.31, 38.01], [0.49, 4.82, 38.11], [0.5, 4.81, 35.54], [0.5, 2.31, 35.54], [0.5, 2.31, 33.06], [0.49, 4.81, 33.04], [0.52, 4.81, 30.61], [0.53, 2.31, 30.56], [2.89, 2.31, 40.42], [2.87, 4.82, 40.48], [2.89, 4.81, 38.01], [2.89, 2.32, 38.11], [2.9, 2.31, 35.54], [2.9, 4.81, 35.54], [2.9, 4.81, 33.06], [2.9, 2.31, 33.06], [2.91, 2.31, 30.58], [2.91, 4.81, 30.56]], "largest_force_eV_per_A": 0.079}, "notes_on_the_results": {"warnings": ["AlF₃'s bare levels, and so the dipole, are those of its partly filled plane, and may be far from a real surface's. So may the line-up, where the crystals hardly bond."]}, "run_times": ["structure search with the learned potential PET-MAD and D3 (68 atoms): 391 s on 16 vCPUs (AMD EPYC).", "r²SCAN+rVV10 potentials and edges of a bulk crystal in our DFT code (8 atoms): 9 s on 16 vCPUs (AMD EPYC).", "HSE06 band edges of a bulk crystal in our DFT code (8 atoms): 10 s on 16 vCPUs (Intel Xeon).", "r²SCAN+rVV10 relaxation of a slab in our DFT code, 2 runs (20 to 68 atoms): 197 to 1,953 s each on 16 vCPUs (Intel Xeon).", "r²SCAN+rVV10 single point of a slab in our DFT code, 2 runs (20 to 68 atoms): 85 to 1,049 s each on 16 vCPUs (Intel Xeon).", "r²SCAN+rVV10 relaxation of a slab in our DFT code (48 atoms): 171 s on 16 vCPUs (Intel Xeon).", "r²SCAN+rVV10 single point of a slab in our DFT code (48 atoms): 56 s on 16 vCPUs (Intel Xeon)."]}